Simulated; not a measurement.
{"formula": "CuCoZrS4", "space_group": "Imma", "property": "effective masses", "method": {"name": "r²SCAN without spin–orbit coupling or phonons, as the bare bands' conductivity masses, averaged over each edge's carriers at 300 K", "program": "The DFT code and BoltzTraP2 26.3.1", "known_error": "We have no test on the edges of a gap that may lie between d levels, whose masses depend strongly on the functional."}, "notes": ["A carrier's mass is the harmonic mean over directions.", "The distance to the next band is the least at one k-point, among the states within 0.1 eV of the edge.", "Coordinates of k are in the reciprocal axes of the conventional cell.", "The remaining notes are on the crystal's structure and ground state.", "r²SCAN puts Cu's and Ag's filled d levels too high, so such a compound's gap is typically 0.6 to 1.1 eV too narrow, and can close."], "caution": "Some of these results are doubtful; see the notes after them.", "structure": {"cell": {"a": 7.125, "b": 7.084, "c": 9.916}, "sites": [["Cu", "4e", 0, 0.25, 0.6193], ["Co", "4a", 0, 0, 0], ["Zr", "4c", 0.25, 0.25, 0.25], ["S", "8h", 0, -0.0029, 0.2359], ["S", "8i", 0.2181, 0.25, 0.9937]], "relaxed_in": "r²SCAN", "starting_structure": "a guess, made by putting other elements into a structure that a learned potential had relaxed, and scaling its cell"}, "values": {"electron_mass_mₑ": 0.8, "electron_masses_by_direction_mₑ": {"along a": 0.79, "along b": 0.79, "along c": 0.83}, "electron_density_of_states_mass_mₑ": 1.9, "effective_density_of_conduction_states_at_300_K_per_cm3": 6.7e+19, "conduction_bottom_at": "near k = (0.54, 0.46, 0)", "distance_to_the_next_conduction_band_eV": 0.0, "hole_mass_mₑ": 0.93, "hole_masses_by_direction_mₑ": {"along a": 0.6, "along b": 1.2, "along c": 1.3}, "hole_density_of_states_mass_mₑ": 2.0, "effective_density_of_valence_states_at_300_K_per_cm3": 7.3e+19, "valence_top_at": "Γ", "distance_to_the_next_valence_band_eV": 0.0}, "ground_state": {"method": "r²SCAN", "program": "dft", "energy_above_hull_meV_per_atom": 71, "magnetic_order": "none"}, "notes_on_the_results": {"notes": ["Two bands meet at the valence top.", "HSE06 puts the conduction bottom at Γ, so the electrons' masses may differ from these.", "The gap of these bands, 0.31 eV, is well under HSE06's with spin–orbit coupling, 0.86, but HSE06 can overstate the gaps of such compounds, so either may be the nearer."]}, "run_times": {"this_property": ["r²SCAN single point with band energies, 2 runs (14 atoms, 108 k-points): 16 s (bands at 1 k-point) and 24 s (bands at 38 k-points) on 4 vCPUs (AMD EPYC).", "r²SCAN single point with band energies, 5 runs (14 atoms, 108 k-points): from 14 s (bands at 320 k-points) to 22 s (bands at 259 k-points) on 16 vCPUs (AMD EPYC), summing to 91 s.", "BoltzTraP2, band interpolation and Boltzmann transport (14 atoms, 6 bands, 746 irreducible k-points): 17 s on 4 vCPUs (Intel Xeon).", "Together these used 28 vCPU-minutes."]}}